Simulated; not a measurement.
{"property": "how strain changes a point defect's energies", "host": "α-Al2O3", "formula": "Al2O3", "defect": "Ca on a site of Al paired with a vacancy of Al", "symbol": "Ca_Al–v_Al", "method": "Plane-wave PAW DFT, in a supercell of 190 sites with one k-point away from Γ, Gaussian smearing of 0.01 eV and no symmetry, at 0 K and without vibrations, dispersion or spin–orbit coupling. Each charge starts from its own lowest site, structure and spin, which a search of many sites, rebonded shapes and random moves had found in r²SCAN and HSE06, without strain and with an older build. HSE06 relaxed the atoms to 0.005 eV/Å without strain, and to 0.01 at each strain of the series. DD-r²SCAN and r²SCAN each moved the atoms again, without strain. Each method has its own lattice and elastic constants, and its cutoff's middle is 510 eV in HSE06, 570 eV in DD-r²SCAN and 570 eV in r²SCAN. DD-r²SCAN is a dielectric-dependent global hybrid on r²SCAN, whose 32.2% of exact exchange is the inverse of r²SCAN's optical permittivity. G₀W₀ gives only the slope of the host's gap, on r²SCAN's orbitals and lattice and among 4×4×4 k-points. Each relaxed cell was searched for lower electronic states, with an open shell's net spin held. A strained one starts from the unstrained structure and magnetic order, so another form may come lower under strain. Dipoles come from the stress less the perfect supercell's, averaged over the defect's own symmetry. Charged formation energies have Kumagai and Oba's correction, with r²SCAN's static permittivity and its slope in the strain. Their dipoles take the band edge's own slope, in place of the program's estimated offset.", "known_error": "Against measurements, and as a share of their mean size, HSE06 missed the volumes of 12 dopants in Si, Ge, GaAs and diamond by 20% on average, the pressure shifts of 16 levels in Si, Ge, GaAs and InP by 19%, and the traceless dipoles of 6 defects in Si and diamond by 26%, with every clear sign right. Most of those levels' shifts are largely the band's own. No other host was checked, and so no oxide or nitride.", "definitions": "Strain and stress are positive in tension. The conventional cell's a lies along x and its b in the plane of x and y, and tensors are listed as xx, yy, zz, yz, xz and xy. The elastic dipole is minus the formation energy's slope in the strain, with the atoms' chemical potentials fixed. The relaxation volume is that energy's slope in the pressure, where 1 Å³ is 6.24 meV/GPa. It's the crystal's change of volume at a fixed number of sites. An atom's listed neighbours are only its nearest, and may leave out bonds that are over about a tenth longer. So these volumes and the series leave out the new site that a vacancy's atom may take elsewhere, which its formation volume and enthalpy would include. A charged defect's values depend on where its electrons go, and have the Fermi level tied to the valence band's top unless they name the conduction band. Where a strain splits either edge, dipoles and slopes take its mean, while the series takes the highest valence state and the lowest conduction one. Under biaxial strain the crystal is a film on the named plane with a free face, and under uniaxial stress a bar along the named direction with free sides, both by linear elasticity. Slopes are for the printed orientation under each equivalent plane or direction. The series takes at each sign the one that lowers the energy most, as if the defect could turn. Each charge is oriented and turned by itself, so the difference of two charges' printed slopes needn't be a level's. The values hold only for the printed form and its copies under the host's symmetry. Any form on an unlike site or along an unlike bond wasn't strained, though it can lie close in energy and have slopes of the other sign.", "notes": ["By the search it can also take the charge -4, -1, 0, +1, +2 and +3, at which it wasn't strained.", "All the methods share a supercell and k-point that needn't have the host's symmetry. Where an unpaired electron has nearly equal orbitals to choose from, that can pick one or turn the dipole."], "host_crystal": {"space_group": "R-3c", "a_b_c_Å": {"HSE06": [4.753, 4.753, 12.98], "DD-r²SCAN": [4.719, 4.719, 12.89], "r²SCAN": [4.759, 4.759, 12.996]}, "volume_per_atom_Å3": {"HSE06": 8.46, "DD-r²SCAN": 8.29, "r²SCAN": 8.5}, "bulk_modulus_GPa": {"HSE06": 258, "DD-r²SCAN": 277, "r²SCAN": 255}, "elastic_constants_in_HSE06_GPa": {"C11": 500, "C12": 166, "C13": 121, "C14": 21, "C24": -21, "C33": 503, "C44": 150, "C56": 21, "C66": 167}, "band_gap_eV": {"HSE06": 8.17, "DD-r²SCAN": 10.51, "r²SCAN": 7.15}, "gap_under_pressure_meV_per_GPa": {"HSE06": 51.3, "DD-r²SCAN": 50.2, "r²SCAN": 49.6, "G₀W₀": 56.8}, "dipole_to_add_per_unit_charge_for_the_conduction_band_in_HSE06_eV": [17.6, 17.6, 5.3, 0.0, 0.0, 0.0]}, "states": [{"charge": -2, "net_spin_μB": 0, "structure_in_HSE06": {"point_group_within_0.1_Å": "1", "in_words": "One Ca has 5 O at 2.11 to 2.24 Å, 1 O at 2.46 Å and 3 Al at 2.86 to 3.04 Å, and lies 0.44 Å from a site of Al, which in the perfect crystal has 6 neighbours at a mean 1.91 Å. One Al lies between the sites, with 6 O at 1.83 to 1.98 Å. A site of Al, which in the perfect crystal has 6 neighbours at a mean 1.91 Å, is empty, with 6 O at 1.76 to 2.12 Å from its middle. A site of Al, which in the perfect crystal has 6 neighbours at a mean 1.91 Å, is empty, with 3 O at 1.89 to 1.90 Å and 3 O at 2.12 Å from its middle. The host's other largest moves are O by 0.77 Å and O by 0.41 Å.", "nearest_atoms_Å": ["Al -0.52 -0.28 -0.73", "Ca 1.55 0.86 1.99", "O 0.43 -0.85 2.66", "O 0.32 1.06 0.20", "O -1.44 -1.67 -1.62", "O 1.14 -0.42 -1.65", "O -2.15 -0.18 0.33", "O -1.29 1.21 -1.67", "O -0.83 -1.57 2.66", "O 0.23 -1.82 0.28", "O 0.26 1.05 -4.00", "O -1.22 1.04 2.79", "O -2.06 -0.28 -4.00", "O 1.04 2.79 2.67", "O 0.25 -1.63 -4.00", "O 3.66 0.95 2.65", "O 2.66 -0.24 0.37", "O 2.59 2.40 0.38", "Al 1.89 1.11 -0.84", "Al 4.21 -0.26 1.28"]}, "Bader_charges_and_volumes_in_HSE06": "Ca +1.57 e and 10.1 Å³; Al +2.58 e and 3.2 Å³; the perfect host's Al +2.59 e and 3.1 Å³; the perfect host's O -1.72 e and 12.0 Å³", "elastic_dipole_eV": {"HSE06": [23.3, 34.3, 23.8, 3.0, -4.1, -4.5], "DD-r²SCAN": [23.7, 35.9, 24.2, 3.2, -4.2, -4.5], "r²SCAN": [22.3, 33.7, 22.2, 3.1, -4.0, -4.4]}, "relaxation_volume_Å3": {"HSE06": 16.8, "DD-r²SCAN": 16.1, "r²SCAN": 16.3}, "relaxation_volume_with_the_Fermi_level_at_the_conduction_band_Å3": {"HSE06": 0.4, "DD-r²SCAN": 0.0, "r²SCAN": 0.4}, "slopes_of_the_formation_energy": {"meV_per_%_of_biaxial_strain": {"(0 0 1)": {"HSE06": -461, "DD-r²SCAN": -479, "r²SCAN": -456}}, "meV_per_%_of_strain_under_uniaxial_stress": {"[1 0 0]": {"HSE06": -85, "DD-r²SCAN": -84, "r²SCAN": -81}, "[0 1 0]": {"HSE06": -244, "DD-r²SCAN": -255, "r²SCAN": -243}, "[1 1 0]": {"HSE06": -156, "DD-r²SCAN": -168, "r²SCAN": -158}}}}, {"charge": -3, "net_spin_μB": 1, "structure_in_HSE06": {"point_group_within_0.04_Å": "1", "in_words": "One Ca has 6 O at 2.06 to 2.35 Å and 3 Al at 2.81 to 2.95 Å, and lies 0.31 Å from a site of Al, which in the perfect crystal has 6 neighbours at a mean 1.91 Å. One Al lies between the sites, with 6 O at 1.83 to 1.97 Å. A site of Al, which in the perfect crystal has 6 neighbours at a mean 1.91 Å, is empty, with 6 O at 1.91 to 2.12 Å from its middle. A site of Al, which in the perfect crystal has 6 neighbours at a mean 1.91 Å, is empty, with 3 O at 1.89 to 1.91 Å and 3 O at 2.11 to 2.12 Å from its middle. The host's other largest moves are O by 0.49 Å. The largest moments, in μB, are 0.61 on O and 0.23 on O.", "nearest_atoms_Å": ["Al -0.54 -0.31 -0.70", "Ca 1.60 0.94 1.94", "O 0.31 1.04 0.20", "O -1.46 -1.69 -1.60", "O 1.12 -0.45 -1.63", "O -1.31 1.18 -1.66", "O -2.17 -0.20 0.33", "O 0.20 -1.81 0.33", "O 0.71 -0.74 2.74", "O -1.24 1.02 2.75", "O 1.01 2.80 2.68", "O -2.08 -0.30 -3.98", "O 0.25 1.02 -3.99", "O -1.27 -1.67 2.76", "O 0.24 -1.66 -3.98", "O 3.67 0.92 2.66", "O 2.67 -0.26 0.37", "O 2.57 2.40 0.37", "Al 1.87 1.09 -0.85", "Al 1.84 3.80 1.30"]}, "Bader_charges_and_volumes_in_HSE06": "Ca +1.56 e and 9.8 Å³; Al +2.58 e and 3.2 Å³", "elastic_dipole_eV": {"HSE06": [30.3, 40.7, 19.6, -1.1, -1.4, -1.9], "DD-r²SCAN": [32.9, 43.1, 19.9, -1.8, -1.3, -1.3], "r²SCAN": [30.1, 39.9, 17.9, -1.0, -1.3, -1.8]}, "relaxation_volume_Å3": {"HSE06": 18.5, "DD-r²SCAN": 18.3, "r²SCAN": 18.1}, "relaxation_volume_with_the_Fermi_level_at_the_conduction_band_Å3": {"HSE06": -6.1, "DD-r²SCAN": -5.9, "r²SCAN": -5.7}, "slopes_of_the_formation_energy": {"meV_per_%_of_biaxial_strain": {"(0 0 1)": {"HSE06": -616, "DD-r²SCAN": -664, "r²SCAN": -615}}, "meV_per_%_of_strain_under_uniaxial_stress": {"[1 0 0]": {"HSE06": -150, "DD-r²SCAN": -171, "r²SCAN": -156}, "[0 1 0]": {"HSE06": -267, "DD-r²SCAN": -279, "r²SCAN": -266}, "[1 1 0]": {"HSE06": -230, "DD-r²SCAN": -253, "r²SCAN": -230}}}}], "levels": [{"transition": "(-2/-3)", "above_the_valence_band_eV": {"HSE06": 2.42, "DD-r²SCAN": 3.29, "r²SCAN": 1.33}, "growth_of_its_distance_from_the_valence_band_meV_per_GPa": {"HSE06": 11, "DD-r²SCAN": 14, "r²SCAN": 11}, "growth_of_its_distance_from_the_conduction_band_meV_per_GPa": {"HSE06": 40, "DD-r²SCAN": 37, "r²SCAN": 38}}], "agreement_of_the_methods": "Each of the defect's volumes and slopes has 3 methods. Of the 13 that aren't close to zero, they agree on every sign, and their range is a median 6% of the largest size. They agree on the order of the charges' volumes.", "series_in_HSE06": {"hydrostatic_pressure": {"volume_change_%": [-1.5, 0.0, 1.5], "pressure_GPa": [3.99, 0.0, -3.74], "band_gap_eV": [8.369, 8.17, 7.973], "charge_-2": {"change_in_formation_energy_meV": [394, 0, -413], "mean_distance_from_Ca_to_its_5_nearest_O_Å": [2.17, 2.181, 2.192], "mean_distance_from_an_empty_site_of_Al_to_its_neighbours_less_any_that_has_left_its_site_Å": [1.954, 1.969, 1.984]}, "charge_-3": {"change_in_formation_energy_meV": [438, 0, -452], "mean_distance_from_Ca_to_its_5_nearest_O_Å": [2.14, 2.151, 2.163], "mean_distance_from_an_empty_site_of_Al_to_its_neighbours_less_any_that_has_left_its_site_Å": [1.982, 1.999, 2.015]}, "(-2/-3)_above_the_valence_band_eV": [2.468, 2.424, 2.385]}, "biaxial_strain_on_(0 0 1)": {"strain_%": [-2.0, -1.0, 0.0, 1.0, 2.0], "stress_GPa": [-13.01, -6.29, 0.0, 5.88, 11.37], "volume_change_per_unit_strain": 1.52, "band_gap_eV": [8.594, 8.408, 8.17, 7.843, 7.519], "rise_of_the_valence_top_beyond_its_mean_slope_meV": [222, 88, 0, -2, -6], "charge_-2": {"change_in_formation_energy_meV": [367, 256, 0, -475, -988], "mean_distance_from_Ca_to_its_5_nearest_O_Å": [2.156, 2.168, 2.181, 2.194, 2.208], "mean_distance_from_an_empty_site_of_Al_to_its_neighbours_less_any_that_has_left_its_site_Å": [1.947, 1.958, 1.969, 1.981, 1.993]}, "charge_-3": {"change_in_formation_energy_meV": [476, 328, 0, -625, -1282], "mean_distance_from_Ca_to_its_5_nearest_O_Å": [2.126, 2.139, 2.151, 2.164, 2.177], "mean_distance_from_an_empty_site_of_Al_to_its_neighbours_less_any_that_has_left_its_site_Å": [1.974, 1.986, 1.999, 2.013, 2.029]}, "(-2/-3)_above_the_valence_band_eV": [2.533, 2.496, 2.424, 2.275, 2.13]}, "uniaxial_stress_along_[1 0 0]_unless_another_is_named": {"strain_%": [-1.0, 0.0, 1.0], "stress_GPa": [-4.3, 0.0, 4.23], "volume_change_per_unit_strain": 0.53, "band_gap_eV": [8.242, 8.17, 8.053], "rise_of_the_valence_top_beyond_its_mean_slope_meV": [40, 0, 0], "charge_-2": {"direction": ["[1 0 0]", null, "[0 1 0]"], "change_in_formation_energy_meV": [-15, 0, -250], "mean_distance_from_Ca_to_its_5_nearest_O_Å": [2.18, 2.181, 2.187], "mean_distance_from_an_empty_site_of_Al_to_its_neighbours_less_any_that_has_left_its_site_Å": [1.966, 1.969, 1.974]}, "charge_-3": {"direction": ["[1 0 0]", null, "[0 1 0]"], "change_in_formation_energy_meV": [19, 0, -273], "mean_distance_from_Ca_to_its_5_nearest_O_Å": [2.149, 2.151, 2.159], "mean_distance_from_an_empty_site_of_Al_to_its_neighbours_less_any_that_has_left_its_site_Å": [1.994, 1.999, 2.005]}, "(-2/-3)_above_the_valence_band_eV": [2.458, 2.424, 2.402]}}, "run_times": ["HSE06 relaxation and search for lower states of the perfect supercell, in the DFT code (190 atoms): 35 s on one H200.", "HSE06 relaxation and search for lower states, in the DFT code, 2 runs (189 atoms): 26 to 31 s each on one H100.", "HSE06 relaxations and searches for lower states under strain of the perfect supercell, in the DFT code (190 atoms): 43 s on one H100.", "HSE06 relaxations and searches for lower states under strain of the perfect supercell, in the DFT code, 3 runs (190 atoms): 38 to 74 s each on one H200.", "HSE06 relaxations and searches for lower states under strain, in the DFT code, 2 runs (189 atoms): 164 to 239 s each on one H100.", "DD-r²SCAN relaxation and search for lower states of the perfect supercell, in the DFT code (190 atoms): 36 s on one H200.", "DD-r²SCAN relaxation and search for lower states, in the DFT code, 2 runs (189 atoms): 35 to 45 s each on one H100.", "r²SCAN relaxation and search for lower states of the perfect supercell, in the DFT code (190 atoms): 118 s on 8 vCPUs (AMD EPYC).", "r²SCAN relaxation and search for lower states, in the DFT code, 2 runs (189 atoms): 162 to 230 s each on 8 vCPUs (AMD EPYC 9755)."]}